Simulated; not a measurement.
{"formula": "Ca2RhZn3", "space_group": "P6_3/mmc", "property": "Bader charges", "method": {"name": "r²SCAN, with Bader's analysis of the density", "program": "our DFT code", "known_error": "In our tests on over 100 crystals, our DFT code's and VASP's mean charges of an element differed by 0.01 e in the median, and by about 0.3 e at most, in perchlorates, where our DFT code's match a calculation with all the electrons."}, "notes": ["A Bader charge is not an oxidation state: in a salt it's usually smaller, and in an alloy it also counts how the atoms share the space.", "Our own script averages the atoms' charges, and gives any maximum of the density on a bond between two like atoms of a non-metal or metalloid to those atoms.", "Electrons between the atoms, as in an electride, count as an atom's unless the density has a maximum there."], "caution": "The crystal's structure or ground state is in some doubt; see the notes after the results.", "structure": {"cell": {"a": 5.373, "c": 8.957}, "sites": [["Ca", "4f", "1/3", "2/3", 0.0543], ["Rh", "2a", 0, 0, 0], ["Zn", "6h", 0.8384, 0.6768, 0.25]], "relaxed_in": "r²SCAN", "starting_structure": "a guess, made by putting other elements into another crystal's structure, and relaxing or resizing it with learned potentials"}, "values": {"mean_charges_e": {"Ca": 1.3, "Rh": -1.35, "Zn": -0.42}, "mean_basin_volumes_Å3": {"Ca": 13.9, "Rh": 25.5, "Zn": 19.5}}, "ground_state": {"method": "r²SCAN", "program": "our DFT code", "energy_above_hull_meV_per_atom": 0, "magnetic_order": "none"}, "notes_on_the_results": {"notes": ["The remaining notes are on the crystal's structure and ground state.", "Learned potentials relaxed some other structures of this formula and put them higher, and DFT didn't calculate them, so one may still be lower."]}, "run_times": {"this_property": ["Our DFT code, r²SCAN single point with Bader charges (12 atoms, 486 k-points): 25 s on 4 vCPUs (AMD EPYC)."]}}